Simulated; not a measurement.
{"material": "amorphous Si₅₅Al₄₅ oxynitride with 10% N", "family": "silicate, aluminate and oxynitride glasses", "design": {"Al": 45, "Mg": 0, "Sr": 0, "La": 0, "Y": 0, "Sc": 0, "Ta": 0, "Ti": 0, "nitrogen": 10}, "nominal_atomic_percent": {"Si": 20.44, "Al": 16.73, "O": 56.55, "N": 6.28}, "method": "One small cell of this glass, which a learned potential quenched from the melt. r²SCAN in the DFT code relaxed the atoms without spin, in a cell whose volume the potential had set, and HSE06 was run on the result. A gap lies between a cell's highest filled and lowest empty levels at Γ, so tail and defect states count. The formation energy is from the elements' crystals and O₂ and N₂ molecules, with no correction. The quench is many orders of magnitude faster than any real melt's, and the glass has no hydrogen or pores, so a deposited film may be denser or lighter. This composition may crystallise, unmix or lose nitrogen when it is really melted.", "check_against_measurements": "None of these values has been checked against measurements.", "atoms_in_the_cell": {"Al": 13, "N": 5, "O": 44, "Si": 16}, "shows_crystalline_order": false, "formation_energy_ev_per_atom": -2.755, "r2scan_gap_ev": 4.248, "hse06_gap_ev": 5.235, "relaxation": {"converged": true, "steps": 9, "energy_change_ev": -0.078, "largest_force_left_ev_per_angstrom": 0.013}, "structure_from_the_learned_potential": {"cubic_cell_side_angstrom": 10.063, "positions_angstrom": {"Al": [[6.778, 6.578, 10.042], [5.825, 9.661, 9.269], [7.785, 5.385, 7.406], [5.754, 1.857, 6.823], [4.893, 4.312, 8.027], [2.048, 3.239, 7.63], [9.604, 6.867, 9.464], [2.843, 1.423, 0.109], [3.419, 3.505, 1.814], [0.364, 8.894, 7.716], [5.286, 5.01, 5.546], [6.065, 8.777, 2.448], [5.009, 9.104, 5.336]], "N": [[7.156, 2.447, 0.733], [8.835, 5.595, 5.873], [0.869, 5.498, 9.762], [3.97, 9.65, 9.032], [7.203, 1.413, 5.644]], "O": [[0.685, 2.989, 8.692], [0.58, 7.124, 7.855], [3.398, 7.57, 0.76], [6.005, 10.061, 1.025], [3.482, 5.21, 5.129], [8.017, 6.587, 8.654], [1.374, 6.893, 5.203], [3.081, 7.013, 8.364], [6.083, 1.896, 3.124], [6.094, 4.903, 9.791], [5.681, 7.135, 1.744], [4.335, 2.047, 1.116], [8.802, 6.239, 3.301], [7.997, 3.873, 8.357], [2.341, 2.783, 5.982], [1.834, 9.7, 7.254], [5.023, 9.358, 3.642], [6.365, 5.79, 4.461], [0.098, 8.437, 2.01], [6.598, 8.827, 6.003], [9.278, 0.697, 0.806], [4.396, 0.501, 6.467], [4.037, 5.067, 1.593], [5.629, 7.82, 9.311], [8.35, 6.971, 0.865], [9.634, 3.376, 1.066], [5.032, 3.399, 6.25], [5.647, 2.746, 8.558], [3.036, 3.176, 3.437], [1.778, 0.226, 0.794], [0.969, 4.501, 4.545], [3.179, 4.514, 8.335], [7.723, 8.649, 2.843], [2.962, 1.77, 8.384], [3.257, 6.973, 3.231], [2.131, 3.072, 0.687], [7.756, 3.749, 4.192], [5.952, 5.492, 7.15], [9.032, 9.559, 6.925], [3.895, 7.784, 5.676], [8.61, 1.723, 3.034], [1.291, 5.012, 7.019], [6.705, 0.421, 7.984], [0.013, 8.712, 9.53]], "Si": [[6.892, 3.463, 9.439], [7.422, 2.151, 4.102], [2.961, 6.835, 4.807], [2.433, 3.791, 4.759], [3.227, 0.297, 7.649], [7.938, 5.366, 4.41], [0.467, 5.582, 5.691], [3.906, 7.965, 9.35], [5.884, 1.609, 1.544], [8.723, 2.081, 1.437], [8.784, 7.572, 2.352], [0.751, 3.807, 0.008], [1.8, 5.948, 8.349], [7.544, 10.003, 6.545], [0.337, 9.587, 0.835], [4.095, 6.626, 1.889]]}}, "structure_relaxed_by_dft": {"cubic_cell_side_angstrom": 10.063, "positions_angstrom": {"Al": [[6.79, 6.559, 10.032], [5.83, 9.656, 9.257], [7.794, 5.384, 7.407], [5.761, 1.868, 6.798], [4.898, 4.333, 8.036], [2.05, 3.229, 7.639], [9.611, 6.87, 9.468], [2.823, 1.42, 0.127], [3.414, 3.51, 1.839], [0.368, 8.9, 7.703], [5.291, 5.021, 5.544], [6.045, 8.768, 2.468], [4.991, 9.123, 5.326]], "N": [[7.165, 2.448, 0.731], [8.838, 5.566, 5.867], [0.868, 5.497, 9.757], [3.978, 9.627, 9.019], [7.199, 1.406, 5.635]], "O": [[0.696, 2.972, 8.708], [0.588, 7.134, 7.881], [3.379, 7.547, 0.739], [6.005, 0.003, 1.016], [3.487, 5.227, 5.136], [8.027, 6.594, 8.647], [1.367, 6.878, 5.198], [3.093, 7.0, 8.331], [6.08, 1.897, 3.121], [6.092, 4.896, 9.767], [5.662, 7.137, 1.768], [4.338, 2.051, 1.116], [8.79, 6.248, 3.301], [8.028, 3.884, 8.374], [2.367, 2.776, 6.003], [1.84, 9.708, 7.271], [4.998, 9.373, 3.634], [6.365, 5.837, 4.474], [0.085, 8.43, 2.009], [6.579, 8.821, 5.989], [9.289, 0.708, 0.82], [4.393, 0.519, 6.477], [4.039, 5.066, 1.595], [5.638, 7.817, 9.328], [8.348, 6.959, 0.87], [9.633, 3.39, 1.066], [5.056, 3.409, 6.233], [5.67, 2.762, 8.529], [3.076, 3.171, 3.466], [1.775, 0.204, 0.777], [0.992, 4.47, 4.55], [3.176, 4.502, 8.348], [7.707, 8.652, 2.844], [2.966, 1.768, 8.411], [3.245, 6.973, 3.222], [2.127, 3.067, 0.713], [7.702, 3.767, 4.19], [5.961, 5.495, 7.149], [9.031, 9.526, 6.899], [3.869, 7.809, 5.656], [8.61, 1.742, 3.033], [1.288, 5.001, 7.023], [6.715, 0.412, 7.977], [10.054, 8.728, 9.529]], "Si": [[6.904, 3.46, 9.43], [7.428, 2.161, 4.103], [2.949, 6.843, 4.8], [2.454, 3.783, 4.781], [3.23, 0.308, 7.655], [7.926, 5.382, 4.41], [0.467, 5.558, 5.676], [3.912, 7.946, 9.338], [5.884, 1.609, 1.545], [8.739, 2.09, 1.445], [8.768, 7.582, 2.354], [0.752, 3.809, 0.011], [1.796, 5.945, 8.342], [7.542, 9.99, 6.531], [0.327, 9.578, 0.841], [4.082, 6.627, 1.885]]}}, "run_times": ["a learned potential's quench at 7 K/ps in LAMMPS, 4 melts to a run, 4 runs (398 to 401 atoms): 4,199 to 4,245 s each on 4 vCPUs (AMD EPYC).", "a learned potential's quench of 6 small cells in LAMMPS (78 atoms): 234 s on 4 vCPUs (AMD EPYC).", "r²SCAN relaxation, 6 runs (78 atoms): 16 to 73 s each on 16 vCPUs (AMD EPYC, Intel Xeon).", "r²SCAN single point, 6 runs (78 atoms): 5 to 16 s each on 16 vCPUs (AMD EPYC, Intel Xeon).", "HSE06 single point, 6 runs (78 atoms): 16 to 36 s each on 16 vCPUs (Intel Xeon)."]}